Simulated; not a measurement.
{"material": "Fm-3m BaTe(100) on P4/nmm WO₃(001)", "family": "junctions of semiconductors and insulators", "design": {"substrate": "WO3", "film": "BaTe", "fit": 1}, "method": "One abrupt interface between two stoichiometric slabs in vacuum, at 0 K, with the film strained to the substrate. Indices are on the axes of each space group's standard setting. Each crystal was relaxed beforehand in r²SCAN+rVV10 in VASP. The learned potential PET-MAD ranked its faces and endings, and with D3 chose the arrangement, and but for magnetic metals and some other magnets set the film's thinning and inner displacements and each slab's far face, which DFT holds as they are. r²SCAN+rVV10 in our DFT code (PAW, 480 eV, dipole correction) relaxed up to 6 Å on each side of the interface, and the same atoms of each slab alone, for up to three pairs of endings. The values are those of the pair with the highest work of separation less the cost of its two cuts, which is the potential's less what the bare slabs gain in DFT. Band edges are those of the unstrained bulk crystals in HSE06, plus any spin–orbit shift from r²SCAN in VASP, lined up by the atoms' potentials in each slab's middle, and followed to the interface along any field there.", "check_against_measurements": {"summary": "The valence offsets were compared with published measurements on 103 pairs, whatever face was measured, and the conduction offsets on 40, many of them derived from measured gaps. They were 0.91 and 0.93 eV off (root mean square). Half of the valence offsets were within 0.38 eV, but 19 missed by over 1 eV, and the worst by 3.9 eV. Sorted afterwards, those with a face that is said to be made neutral by a partly filled plane, or with a warning of a field, did no better than predicting no change, and those with a gap of over 6 eV were about 1.2 eV off. The work and the dipole are unchecked. About a fifth of the library was added after this comparison: most of its magnets, ordered alloys and semimetals, every crystal of over 24 atoms, and those with Pr, Nd or a noble gas.", "properties": {"valence offset": {"bar": "missed, with a mean error in a change of 0.92 eV, against a bar of 0.35 and 1.76 for predicting no change", "least_change_taken_as_resolved": "0.95 eV"}, "conduction offset": {"bar": "missed, with a mean error in a change of 0.70 eV, against a bar of 0.35 and 1.42 for predicting no change", "least_change_taken_as_resolved": "0.95 eV"}}}, "known_limit": "Our DFT code often warns that a k-mesh, which is shifted off Γ, lacks the crystal's symmetry. For 107 bulk crystals with that warning, the HSE06 gaps were within 0.1 eV of VASP's. Its effect on the slabs is untested.", "warnings": ["Nothing tests how far the two crystals would react in time, or whether this interface could be grown. Other faces, endings or oxygen contents can give very different values."], "caution": "Some of these results are doubtful; see the notes after them.", "substrate": {"formula": "WO3", "space_group": "P4/nmm", "lattice_lengths_A": [5.302, 5.302, 3.92], "face": "(001)", "cells_in_the_ending": 1, "outer_planes_before_relaxing": "O, WO₄ at 2.0 Å, W at 2.3 Å (the cut goes through a plane of O₂, and leaves it partly filled, with O)", "on_the_relaxed_bare_face": "each element's outermost atom lies at a depth of 0.0 Å for O and 1.7 Å for W", "hse06_gap_eV": 1.66, "r2scan_rvv10_gap_without_spin_orbit_coupling_eV": 0.94, "spin_orbit_coupling_included": true, "bare_ionisation_energy_eV": 8.57, "bare_electron_affinity_eV": 6.9}, "film": {"formula": "BaTe", "space_group": "Fm-3m", "lattice_lengths_A": [7.02, 7.02, 7.02], "face": "(100)", "cells_in_the_ending": 1, "outer_planes_before_relaxing": "BaTe, BaTe at 3.5 Å", "on_the_relaxed_bare_face": "each element's outermost atom lies at a depth of 0.0 Å for Te and 0.1 Å for Ba", "note": "The lattice lengths are the unstrained crystal's, and the bare levels the strained film's.", "hse06_gap_eV": 2.04, "r2scan_rvv10_gap_without_spin_orbit_coupling_eV": 1.92, "spin_orbit_coupling_included": true, "bare_ionisation_energy_eV": 4.41, "bare_electron_affinity_eV": 2.37}, "fit": "5 cells of BaTe(100) on 4 of WO₃(001), with [031] along [100], in 112.5 Å² and 252 atoms; the film is strained by −4.5% and −4.5% in the plane and +0.8% along its normal", "values": {"valence_offset_eV": 2.4, "conduction_offset_eV": 2.78, "work_of_separation_J_per_m2": 0.39, "shortest_distance_across_A": 2.7, "interface_dipole_eV": -1.75, "alignment": "a broken gap (type III), with the lower conduction edge in WO₃ and the higher valence edge in BaTe"}, "standard_errors": {"valence_offset_eV": 0.2, "conduction_offset_eV": 0.2, "interface_dipole_eV": 0.2}, "definitions": {"valence_offset_eV": "The film's valence edge less the substrate's.", "conduction_offset_eV": "The film's conduction edge less the substrate's.", "work_of_separation_J_per_m2": "The energy to part the interface into two relaxed slabs, with the film still strained.", "shortest_distance_across_A": "The shortest distance between an atom of the substrate and one of the film.", "interface_dipole_eV": "How far joining raises the film's levels against the substrate's, from where a common vacuum level puts them.", "standard_errors": "Rough allowances for tied endings, a field in a slab, charge in r²SCAN's bands or a semimetal's gap on the k-mesh. They aren't statistical, and leave out the method's own error."}, "search": ["the learned potential PET-MAD, with D3's dispersion, relaxed 32 placings, and has a work of separation of 0.54 J/m² for this one", "WO₃ ends, before relaxing and in one cell of its face, in O, WO₄ at 2.0 Å, W at 2.3 Å (the cut goes through a plane of O₂, and leaves it partly filled, with O)", "BaTe ends, before relaxing and in one cell of its face, in BaTe, BaTe at 3.5 Å"], "other_endings": [], "bonding": "shortest distance across 2.70 Å (Ba–O, the film's atom first); contacts within 1.17 times their covalent radii and 0.7 Å of both atoms' shortest: Ba–O 3.6 per nm² at 2.70 Å", "structure": {"cell_A": [[10.605, 0.0, 0.0], [0.0, 10.605, 0.0], [0.0, 0.0, 57.6]], "symbols": "O W O O O O W O O W O O O O W O O W O O O O W O O W O O O O W O O W O O O O W O O W O O O O W O O W O O O O W O O W O O O O W O O W O O O O W O O W O O O O W O O W O O O O W O O W O O O O W O O W O O O O W O O W O O O O W O O W O O O O W O O W O O O O W O O W O O O O W O O W O O O O W O O W O O O O W O O W O O O O W O O W O O O O W O O W O O O O W O O W O O O O W O O W O O O O W O Ba Te Ba Te Ba Te Ba Te Ba Te Ba Te Ba Te Ba Te Ba Te Ba Te Ba Te Ba Te Ba Te Ba Te Ba Te Ba Te Ba Te Ba Te Ba Te Ba Te Ba Te Ba Te Ba Te Ba Te Ba Te Ba Te Ba Te Ba Te Ba Te Ba Te", "substrate_atoms": 192, "positions_from_the_learned_potential_A": [[10.6, 2.65, 6.67], [0.01, 2.65, 8.35], [3.95, 1.3, 8.63], [1.35, 1.3, 8.63], [1.35, 4.01, 8.62], [3.94, 4.0, 8.62], [2.66, 0.0, 9.04], [10.6, 2.66, 10.67], [2.65, 10.6, 10.76], [0.0, 2.65, 12.43], [3.98, 1.33, 12.69], [1.33, 1.33, 12.69], [1.33, 3.98, 12.69], [3.98, 3.98, 12.69], [2.65, 0.0, 12.94], [0.0, 2.65, 14.6], [2.65, 0.0, 14.69], [0.0, 2.65, 16.35], [3.98, 1.33, 16.61], [1.33, 1.33, 16.61], [1.33, 3.98, 16.61], [3.98, 3.98, 16.61], [2.65, 0.0, 16.86], [0.0, 2.65, 18.52], [2.65, 0.0, 18.62], [0.0, 2.65, 20.27], [3.98, 1.33, 20.53], [1.33, 1.33, 20.53], [1.33, 3.98, 20.53], [3.98, 3.98, 20.53], [2.65, 0.0, 20.78], [0.0, 2.65, 22.44], [2.65, 0.0, 22.54], [0.0, 2.65, 24.19], [3.98, 1.33, 24.45], [1.33, 1.33, 24.45], [1.33, 3.98, 24.45], [3.98, 3.98, 24.45], [2.65, 10.6, 24.76], [0.01, 2.65, 26.45], [2.64, 10.57, 26.52], [0.0, 2.65, 28.16], [3.99, 1.33, 28.51], [1.29, 1.33, 28.57], [1.32, 3.94, 28.58], [4.01, 3.93, 28.71], [2.65, 10.6, 28.84], [2.72, 0.19, 30.55], [10.6, 7.95, 6.67], [0.01, 7.96, 8.35], [3.95, 6.6, 8.63], [1.35, 6.6, 8.63], [1.35, 9.31, 8.62], [3.94, 9.3, 8.62], [2.66, 5.3, 9.04], [10.6, 7.96, 10.67], [2.65, 5.3, 10.76], [0.0, 7.95, 12.43], [3.98, 6.63, 12.69], [1.33, 6.63, 12.69], [1.33, 9.28, 12.69], [3.98, 9.28, 12.69], [2.65, 5.3, 12.94], [0.0, 7.95, 14.6], [2.65, 5.3, 14.69], [0.0, 7.95, 16.35], [3.98, 6.63, 16.61], [1.33, 6.63, 16.61], [1.33, 9.28, 16.61], [3.98, 9.28, 16.61], [2.65, 5.3, 16.86], [0.0, 7.95, 18.52], [2.65, 5.3, 18.62], [0.0, 7.95, 20.27], [3.98, 6.63, 20.53], [1.33, 6.63, 20.53], [1.33, 9.28, 20.53], [3.98, 9.28, 20.53], [2.65, 5.3, 20.78], [0.0, 7.95, 22.44], [2.65, 5.3, 22.54], [0.0, 7.95, 24.19], [3.98, 6.63, 24.45], [1.33, 6.63, 24.45], [1.33, 9.28, 24.45], [3.98, 9.28, 24.45], [2.66, 5.3, 24.76], [10.59, 7.95, 26.46], [2.68, 5.28, 26.52], [10.6, 7.96, 28.17], [4.02, 6.63, 28.62], [1.32, 6.65, 28.5], [1.28, 9.25, 28.7], [3.97, 9.23, 28.63], [2.64, 5.3, 28.84], [2.46, 5.39, 30.55], [5.3, 2.65, 6.67], [5.31, 2.65, 8.35], [9.25, 1.3, 8.63], [6.65, 1.3, 8.63], [6.65, 4.01, 8.62], [9.24, 4.0, 8.62], [7.96, 0.0, 9.04], [5.3, 2.66, 10.67], [7.96, 10.6, 10.76], [5.3, 2.65, 12.43], [9.28, 1.33, 12.69], [6.63, 1.33, 12.69], [6.63, 3.98, 12.69], [9.28, 3.98, 12.69], [7.95, 0.0, 12.94], [5.3, 2.65, 14.6], [7.95, 0.0, 14.69], [5.3, 2.65, 16.35], [9.28, 1.33, 16.61], [6.63, 1.33, 16.61], [6.63, 3.98, 16.61], [9.28, 3.98, 16.61], [7.95, 0.0, 16.86], [5.3, 2.65, 18.52], [7.95, 0.0, 18.62], [5.3, 2.65, 20.27], [9.28, 1.33, 20.53], [6.63, 1.33, 20.53], [6.63, 3.98, 20.53], [9.28, 3.98, 20.53], [7.95, 0.0, 20.78], [5.3, 2.65, 22.44], [7.95, 0.0, 22.54], [5.3, 2.65, 24.19], [9.28, 1.33, 24.45], [6.63, 1.33, 24.45], [6.63, 3.98, 24.45], [9.28, 3.98, 24.45], [7.95, 0.0, 24.76], [5.29, 2.65, 26.46], [7.92, 0.02, 26.52], [5.29, 2.65, 28.17], [9.28, 1.36, 28.56], [6.59, 1.38, 28.71], [6.61, 3.98, 28.49], [9.32, 3.97, 28.56], [7.95, 0.01, 28.84], [8.16, 10.54, 30.55], [5.3, 7.95, 6.67], [5.31, 7.96, 8.35], [9.25, 6.6, 8.63], [6.65, 6.6, 8.63], [6.65, 9.31, 8.62], [9.24, 9.3, 8.62], [7.96, 5.3, 9.04], [5.3, 7.96, 10.67], [7.96, 5.3, 10.76], [5.3, 7.95, 12.43], [9.28, 6.63, 12.69], [6.63, 6.63, 12.69], [6.63, 9.28, 12.69], [9.28, 9.28, 12.69], [7.95, 5.3, 12.94], [5.3, 7.95, 14.6], [7.95, 5.3, 14.69], [5.3, 7.95, 16.35], [9.28, 6.63, 16.61], [6.63, 6.63, 16.61], [6.63, 9.28, 16.61], [9.28, 9.28, 16.61], [7.95, 5.3, 16.86], [5.3, 7.95, 18.52], [7.95, 5.3, 18.62], [5.3, 7.95, 20.27], [9.28, 6.63, 20.53], [6.63, 6.63, 20.53], [6.63, 9.28, 20.53], [9.28, 9.28, 20.53], [7.95, 5.3, 20.78], [5.3, 7.95, 22.44], [7.95, 5.3, 22.54], [5.3, 7.95, 24.19], [9.28, 6.63, 24.45], [6.63, 6.63, 24.45], [6.63, 9.28, 24.45], [9.28, 9.28, 24.45], [7.96, 5.31, 24.76], [5.3, 7.96, 26.47], [7.97, 5.34, 26.52], [5.31, 7.95, 28.19], [9.33, 6.66, 28.71], [6.63, 6.68, 28.63], [6.58, 9.28, 28.63], [9.28, 9.26, 28.5], [7.96, 5.29, 28.84], [7.88, 5.1, 30.54], [2.1, 8.98, 50.84], [3.17, 1.55, 50.93], [3.16, 1.55, 47.4], [2.1, 8.98, 47.38], [2.1, 8.98, 43.85], [3.16, 1.55, 43.85], [3.16, 1.55, 40.31], [2.1, 8.98, 40.31], [2.08, 8.97, 36.72], [3.15, 1.54, 36.82], [3.14, 1.5, 32.94], [2.06, 8.93, 33.34], [4.23, 4.73, 50.84], [5.29, 7.92, 50.93], [5.28, 7.92, 47.4], [4.23, 4.74, 47.38], [4.22, 4.73, 43.85], [5.28, 7.92, 43.85], [5.28, 7.92, 40.31], [4.22, 4.73, 40.31], [4.23, 4.71, 36.72], [5.28, 7.92, 36.84], [5.29, 7.92, 33.28], [4.28, 4.69, 33.35], [8.47, 6.85, 50.84], [9.53, 10.04, 50.93], [9.53, 10.04, 47.4], [8.47, 6.86, 47.38], [8.46, 6.85, 43.85], [9.52, 10.04, 43.85], [9.52, 10.04, 40.31], [8.46, 6.85, 40.31], [8.49, 6.86, 36.73], [9.51, 10.05, 36.82], [9.47, 10.07, 32.93], [8.51, 6.91, 33.36], [10.59, 2.61, 50.84], [1.05, 5.79, 50.93], [1.04, 5.8, 47.4], [10.59, 2.61, 47.38], [10.58, 2.61, 43.85], [1.04, 5.79, 43.85], [1.04, 5.79, 40.31], [10.58, 2.61, 40.31], [10.59, 2.61, 36.65], [1.06, 5.78, 36.82], [1.11, 5.77, 32.94], [10.59, 2.62, 33.2], [6.35, 0.49, 50.84], [7.41, 3.67, 50.93], [7.4, 3.67, 47.4], [6.35, 0.49, 47.38], [6.34, 0.49, 43.85], [7.4, 3.67, 43.85], [7.4, 3.67, 40.31], [6.34, 0.49, 40.31], [6.34, 0.52, 36.72], [7.42, 3.69, 36.82], [7.44, 3.74, 32.93], [6.3, 0.54, 33.35]], "relaxed_positions_A": [[10.6, 2.65, 6.67], [0.01, 2.65, 8.35], [3.95, 1.3, 8.63], [1.35, 1.3, 8.63], [1.35, 4.01, 8.62], [3.94, 4.0, 8.62], [2.66, 0.0, 9.04], [10.6, 2.66, 10.67], [2.65, 10.6, 10.76], [0.0, 2.65, 12.43], [3.98, 1.33, 12.69], [1.33, 1.33, 12.69], [1.33, 3.98, 12.69], [3.98, 3.98, 12.69], [2.65, 0.0, 12.94], [0.0, 2.65, 14.6], [2.65, 0.0, 14.69], [0.0, 2.65, 16.35], [3.98, 1.33, 16.61], [1.33, 1.33, 16.61], [1.33, 3.98, 16.61], [3.98, 3.98, 16.61], [2.65, 0.0, 16.86], [0.0, 2.65, 18.52], [2.65, 0.0, 18.62], [0.0, 2.65, 20.27], [3.98, 1.33, 20.53], [1.33, 1.33, 20.53], [1.33, 3.98, 20.53], [3.98, 3.98, 20.53], [2.65, 0.0, 20.78], [0.0, 2.65, 22.44], [2.65, 0.0, 22.54], [0.0, 2.65, 24.19], [3.98, 1.33, 24.45], [1.33, 1.33, 24.45], [1.33, 3.98, 24.45], [3.98, 3.98, 24.45], [2.65, 10.6, 24.73], [0.0, 2.65, 26.35], [2.64, 10.58, 26.49], [-0.0, 2.65, 28.07], [3.99, 1.33, 28.42], [1.29, 1.33, 28.47], [1.32, 3.93, 28.47], [4.01, 3.93, 28.62], [2.64, 10.61, 28.75], [2.71, 0.18, 30.46], [10.6, 7.95, 6.67], [0.01, 7.96, 8.35], [3.95, 6.6, 8.63], [1.35, 6.6, 8.63], [1.35, 9.31, 8.62], [3.94, 9.3, 8.62], [2.66, 5.3, 9.04], [10.6, 7.96, 10.67], [2.65, 5.3, 10.76], [0.0, 7.95, 12.43], [3.98, 6.63, 12.69], [1.33, 6.63, 12.69], [1.33, 9.28, 12.69], [3.98, 9.28, 12.69], [2.65, 5.3, 12.94], [0.0, 7.95, 14.6], [2.65, 5.3, 14.69], [0.0, 7.95, 16.35], [3.98, 6.63, 16.61], [1.33, 6.63, 16.61], [1.33, 9.28, 16.61], [3.98, 9.28, 16.61], [2.65, 5.3, 16.86], [0.0, 7.95, 18.52], [2.65, 5.3, 18.62], [0.0, 7.95, 20.27], [3.98, 6.63, 20.53], [1.33, 6.63, 20.53], [1.33, 9.28, 20.53], [3.98, 9.28, 20.53], [2.65, 5.3, 20.78], [0.0, 7.95, 22.44], [2.65, 5.3, 22.54], [0.0, 7.95, 24.19], [3.98, 6.63, 24.45], [1.33, 6.63, 24.45], [1.33, 9.28, 24.45], [3.98, 9.28, 24.45], [2.65, 5.3, 24.73], [10.6, 7.95, 26.36], [2.68, 5.29, 26.49], [10.61, 7.95, 28.09], [4.02, 6.63, 28.56], [1.32, 6.65, 28.41], [1.28, 9.24, 28.61], [3.98, 9.23, 28.55], [2.65, 5.3, 28.75], [2.47, 5.36, 30.46], [5.3, 2.65, 6.67], [5.31, 2.65, 8.35], [9.25, 1.3, 8.63], [6.65, 1.3, 8.63], [6.65, 4.01, 8.62], [9.24, 4.0, 8.62], [7.96, 0.0, 9.04], [5.3, 2.66, 10.67], [7.96, 10.6, 10.76], [5.3, 2.65, 12.43], [9.28, 1.33, 12.69], [6.63, 1.33, 12.69], [6.63, 3.98, 12.69], [9.28, 3.98, 12.69], [7.95, 0.0, 12.94], [5.3, 2.65, 14.6], [7.95, 0.0, 14.69], [5.3, 2.65, 16.35], [9.28, 1.33, 16.61], [6.63, 1.33, 16.61], [6.63, 3.98, 16.61], [9.28, 3.98, 16.61], [7.95, 0.0, 16.86], [5.3, 2.65, 18.52], [7.95, 0.0, 18.62], [5.3, 2.65, 20.27], [9.28, 1.33, 20.53], [6.63, 1.33, 20.53], [6.63, 3.98, 20.53], [9.28, 3.98, 20.53], [7.95, 0.0, 20.78], [5.3, 2.65, 22.44], [7.95, 0.0, 22.54], [5.3, 2.65, 24.19], [9.28, 1.33, 24.45], [6.63, 1.33, 24.45], [6.63, 3.98, 24.45], [9.28, 3.98, 24.45], [7.95, 0.0, 24.73], [5.3, 2.65, 26.36], [7.93, 0.01, 26.49], [5.3, 2.65, 28.09], [9.28, 1.37, 28.47], [6.59, 1.37, 28.62], [6.61, 3.97, 28.41], [9.32, 3.97, 28.47], [7.96, 0.01, 28.75], [8.14, 10.55, 30.46], [5.3, 7.95, 6.67], [5.31, 7.96, 8.35], [9.25, 6.6, 8.63], [6.65, 6.6, 8.63], [6.65, 9.31, 8.62], [9.24, 9.3, 8.62], [7.96, 5.3, 9.04], [5.3, 7.96, 10.67], [7.96, 5.3, 10.76], [5.3, 7.95, 12.43], [9.28, 6.63, 12.69], [6.63, 6.63, 12.69], [6.63, 9.28, 12.69], [9.28, 9.28, 12.69], [7.95, 5.3, 12.94], [5.3, 7.95, 14.6], [7.95, 5.3, 14.69], [5.3, 7.95, 16.35], [9.28, 6.63, 16.61], [6.63, 6.63, 16.61], [6.63, 9.28, 16.61], [9.28, 9.28, 16.61], [7.95, 5.3, 16.86], [5.3, 7.95, 18.52], [7.95, 5.3, 18.62], [5.3, 7.95, 20.27], [9.28, 6.63, 20.53], [6.63, 6.63, 20.53], [6.63, 9.28, 20.53], [9.28, 9.28, 20.53], [7.95, 5.3, 20.78], [5.3, 7.95, 22.44], [7.95, 5.3, 22.54], [5.3, 7.95, 24.19], [9.28, 6.63, 24.45], [6.63, 6.63, 24.45], [6.63, 9.28, 24.45], [9.28, 9.28, 24.45], [7.96, 5.3, 24.73], [5.3, 7.95, 26.38], [7.97, 5.33, 26.49], [5.3, 7.95, 28.11], [9.32, 6.67, 28.62], [6.63, 6.68, 28.56], [6.58, 9.27, 28.55], [9.28, 9.26, 28.42], [7.96, 5.3, 28.75], [7.89, 5.11, 30.46], [2.12, 8.99, 50.57], [3.18, 1.57, 50.67], [3.17, 1.57, 47.14], [2.12, 9.0, 47.11], [2.11, 8.99, 43.58], [3.17, 1.57, 43.58], [3.17, 1.57, 40.04], [2.11, 8.99, 40.04], [2.09, 8.99, 36.53], [3.15, 1.56, 36.47], [3.14, 1.51, 32.76], [2.06, 8.93, 33.12], [4.24, 4.75, 50.57], [5.3, 7.93, 50.67], [5.3, 7.93, 47.14], [4.24, 4.75, 47.11], [4.23, 4.75, 43.58], [5.29, 7.93, 43.58], [5.29, 7.93, 40.04], [4.23, 4.75, 40.04], [4.24, 4.73, 36.53], [5.29, 7.93, 36.52], [5.29, 7.94, 33.02], [4.3, 4.71, 33.13], [8.48, 6.87, 50.57], [9.54, 10.05, 50.67], [9.54, 10.05, 47.14], [8.48, 6.87, 47.11], [8.47, 6.87, 43.58], [9.53, 10.05, 43.58], [9.53, 10.05, 40.04], [8.47, 6.87, 40.04], [8.49, 6.88, 36.53], [9.52, 10.07, 36.47], [9.48, 10.09, 32.75], [8.52, 6.95, 33.13], [10.6, 2.63, 50.57], [1.06, 5.81, 50.67], [1.05, 5.81, 47.14], [10.6, 2.63, 47.11], [10.59, 2.63, 43.58], [1.05, 5.81, 43.58], [1.05, 5.81, 40.04], [10.59, 2.63, 40.04], [10.59, 2.63, 36.38], [1.06, 5.79, 36.47], [1.11, 5.78, 32.75], [10.6, 2.64, 32.8], [6.36, 0.51, 50.57], [7.42, 3.69, 50.67], [7.42, 3.69, 47.14], [6.36, 0.51, 47.11], [6.35, 0.51, 43.58], [7.41, 3.69, 43.58], [7.41, 3.69, 40.04], [6.35, 0.51, 40.04], [6.35, 0.53, 36.53], [7.43, 3.7, 36.47], [7.45, 3.76, 32.75], [6.29, 0.56, 33.12]], "largest_force_eV_per_A": 0.059}, "notes_on_the_results": {"warnings": ["The slab of WO₃ carries a field, by which its levels are put 0.14 eV lower at the interface than in its middle. The values are less sure for that.", "WO₃'s bare levels, and so the dipole, are those of its partly filled plane, and may be far from a real surface's. So may the line-up, where the crystals hardly bond.", "In the slab of BaTe, the elements' potentials have shifted from the bulk's by amounts that differ by 0.36 eV, and their mean places its edges.", "In r²SCAN's narrower gaps the two crystals' bands overlap, so charge that passes between them may make the offsets too small."]}, "run_times": ["structure search with the learned potential PET-MAD and D3 (252 atoms): 763 s on 16 vCPUs (Intel Xeon).", "r²SCAN+rVV10 potentials and edges of a bulk crystal in our DFT code, 2 runs (2 to 8 atoms): 8 to 9 s each on 16 vCPUs (AMD EPYC, Intel Xeon).", "HSE06 band edges of a bulk crystal in our DFT code, 2 runs (2 to 8 atoms): 5 to 9 s each on 16 vCPUs (AMD EPYC).", "r²SCAN+rVV10 relaxation of a slab in our DFT code, 4 runs (60 to 252 atoms): 75 to 3,877 s each on 16 vCPUs (AMD EPYC, Intel Xeon).", "r²SCAN+rVV10 single point of a slab in our DFT code, 3 runs (60 to 252 atoms): 45 to 371 s each on 16 vCPUs (AMD EPYC, Intel Xeon)."]}